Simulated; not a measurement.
{"formula": "CmBr3·6H2O", "space_group": "P2/c", "property": "magnetic ground state among collinear orders", "method": {"name": "r²SCAN+rVV10", "program": "dft", "known_error": "On compounds of Ce, Yb and the actinides in our tests, it told rightly whether a magnet has a net moment or is an antiferromagnet in 29 of 41, and gave moments to 30 of 43 that have no magnetic order."}, "notes": ["The moments are spins alone, and a site's is that within a sphere whose radius is about 0.4 of its atom's shortest bond.", "The values with spin–orbit coupling rest on a further run, with no atom moved and the spins started along c. All the others leave it out.", "Nearly all the compounds of Cm from which the hull is built are copies of like elements' compounds, so a missing competing phase is likelier than usual.", "In a crystal of molecules, the gap in r²SCAN+rVV10 was typically 35 to 45% narrower than by G₀W₀ in our tests.", "With spin–orbit coupling a gap in r²SCAN+rVV10 is usually too narrow, so it needn't be nearer the real one than the gap without."], "caution": "Some of these results are doubtful; see the notes after them.", "values": {"magnetic_order": "ferromagnetic", "kind_of_order_is_decided_in_this_method": false, "net_moment_μB_per_formula_unit": 7.0, "magnetisation_T": 0.3, "site_moments_μB": {"Cm": 6.5}, "with_spin_orbit": {"sizes_of_spin_moments_μB": {"Cm": 6.33}, "net_spin_moment_μB_per_formula_unit": 6.84}, "without_it_on_the_same_k_points": {"sizes_of_spin_moments_μB": {"Cm": 6.5}, "net_spin_moment_μB_per_formula_unit": 7.0}, "list_of_orders": [{"order": "spins opposed in none of the Cm–Cm pairs at 6.61 Å, all at 6.68 Å and all at 6.96 Å", "energy_meV_per_magnetic_atom": -0.1}, {"order": "spins opposed in all of the Cm–Cm pairs at 6.61 Å, all at 6.68 Å and all at 6.96 Å", "energy_meV_per_magnetic_atom": 0.0}, {"order": "spins opposed in half of the Cm–Cm pairs at 6.61 Å, all at 6.68 Å and half at 6.96 Å", "energy_meV_per_magnetic_atom": 0.0}, {"order": "spins opposed in none of the Cm–Cm pairs at 6.61 Å, none at 6.68 Å and all at 6.96 Å", "energy_meV_per_magnetic_atom": 0.0}, {"order": "parallel spins", "energy_meV_per_magnetic_atom": 0}]}, "structure": {"cell": {"a": 8.1, "b": 6.678, "c": 12.454, "beta": 127.15}, "sites": [["Cm", "2e", 0, 0.1663, 0.25], ["O", "4g", 0.0536, 0.4264, 0.1395], ["O", "4g", 0.2713, 0.064, 0.2294], ["O", "4g", 0.3273, 0.3208, 0.4329], ["H", "4g", 0.0303, 0.4512, 0.8916], ["H", "4g", 0.1933, 0.4714, 0.1757], ["H", "4g", 0.2541, 0.0961, 0.1463], ["H", "4g", 0.3328, 0.0692, 0.754], ["H", "4g", 0.3653, 0.3478, 0.5223], ["H", "4g", 0.4538, 0.2678, 0.4501], ["Br", "2f", 0.5, 0.6296, 0.25], ["Br", "4g", 0.209, 0.1607, 0.9509]], "relaxed_in": "r²SCAN+rVV10", "starting_structure": "a guess, made by putting other elements into another crystal's structure, with its cell estimated from like compounds, by learned potentials and a fit to DFT's volumes"}, "ground_state": {"method": "r²SCAN+rVV10", "program": "dft", "energy_above_hull_meV_per_atom": 0}, "notes_on_the_results": {"notes": ["By their coarse meshes of k-points, the list's energies can be several meV off.", "The lowest orders that were compared lie within 1 meV per magnetic atom of each other, so in this method the crystal would order only below about 10 K, if at all, unless other pairs of spins couple more strongly.", "The magnetic order is undecided, since the lowest states are too close to rank with confidence. One of them has opposed spins and no net moment, and the values are for another.", "This is the lowest state found from ten collinear starts. The list's distances and energies, per Cm, are from rougher runs with fewer k-points, on the structure relaxed from parallel spins. The differences below zero are too small for those runs to tell, and the lowest had no final run. The gap depends on the order: in r²SCAN+rVV10 and on the same k-points, another state, with opposed spins and no net moment, has a gap that is 0.06 eV wider. The list leaves out further states, from 0.0 up."]}}